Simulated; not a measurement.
{"material": "R-3m KPrS₂(10-14) on R3m BaTiO₃(11-20)", "family": "junctions of semiconductors and insulators", "design": {"substrate": "BaTiO3 R3m", "film": "KPrS2", "fit": 1}, "method": "One abrupt interface between two stoichiometric slabs in vacuum, at 0 K, with the film strained to the substrate. Indices are on the axes of each space group's standard setting. Each crystal was relaxed beforehand in r²SCAN+rVV10 in VASP. The learned potential PET-MAD ranked its faces and endings, and with D3 chose the arrangement, and but for magnetic metals and some other magnets set the film's thinning and inner displacements and each slab's far face, which DFT holds as they are. r²SCAN+rVV10 in our DFT code (PAW, 480 eV, dipole correction) relaxed up to 6 Å on each side of the interface, and the same atoms of each slab alone, for up to three pairs of endings. The values are those of the pair with the highest work of separation less the cost of its two cuts, which is the potential's less what the bare slabs gain in DFT. Band edges are those of the unstrained bulk crystals in HSE06, plus any spin–orbit shift from r²SCAN in VASP, lined up by the atoms' potentials in each slab's middle, and followed to the interface along any field there.", "check_against_measurements": {"summary": "The valence offsets were compared with published measurements on 103 pairs, whatever face was measured, and the conduction offsets on 40, many of them derived from measured gaps. They were 0.91 and 0.93 eV off (root mean square). Half of the valence offsets were within 0.38 eV, but 19 missed by over 1 eV, and the worst by 3.9 eV. Sorted afterwards, those with a face that is said to be made neutral by a partly filled plane, or with a warning of a field, did no better than predicting no change, and those with a gap of over 6 eV were about 1.2 eV off. The work and the dipole are unchecked. About a fifth of the library was added after this comparison: most of its magnets, ordered alloys and semimetals, every crystal of over 24 atoms, and those with Pr, Nd or a noble gas.", "properties": {"valence offset": {"bar": "missed, with a mean error in a change of 0.92 eV, against a bar of 0.35 and 1.76 for predicting no change", "least_change_taken_as_resolved": "0.95 eV"}, "conduction offset": {"bar": "missed, with a mean error in a change of 0.70 eV, against a bar of 0.35 and 1.42 for predicting no change", "least_change_taken_as_resolved": "0.95 eV"}}}, "warnings": ["The 4f electrons of Pr are held in the core, as for a trivalent atom, by pslibrary's PAW files with an added f projector that was set by agreement with VASP.", "In real KPrS₂, 4f levels can lie inside this gap, which may then be narrower, and neither code has them.", "Nothing tests how far the two crystals would react in time, or whether this interface could be grown. Other faces, endings or oxygen contents can give very different values."], "caution": "Some of these results are doubtful; see the notes after them.", "substrate": {"formula": "BaTiO3", "space_group": "R3m", "lattice_lengths_A": [5.654, 5.654, 6.944], "face": "(11-20)", "cells_in_the_ending": 1, "outer_planes_before_relaxing": "O, BaTiO at 1.4 Å, O₂ at 2.8 Å (the cut goes through a plane of O₂, and leaves it partly filled, with O)", "on_the_relaxed_bare_face": "each element's outermost atom lies at a depth of 0.0 Å for O, 1.0 Å for Ba and 1.2 Å for Ti", "hse06_gap_eV": 3.67, "r2scan_rvv10_gap_without_spin_orbit_coupling_eV": 2.6, "spin_orbit_coupling_included": true, "bare_ionisation_energy_eV": 7.01, "bare_electron_affinity_eV": 3.35}, "film": {"formula": "KPrS2", "space_group": "R-3m", "lattice_lengths_A": [4.207, 4.207, 21.896], "face": "(10-14)", "cells_in_the_ending": 1, "outer_planes_before_relaxing": "KPrS, S at 0.3 Å", "on_the_relaxed_bare_face": "each element's outermost atom lies at a depth of 0.0 Å for S, 0.0 Å for K and 0.4 Å for Pr", "note": "The lattice lengths are the unstrained crystal's, and the bare levels the strained film's.", "hse06_gap_eV": 3.08, "r2scan_rvv10_gap_without_spin_orbit_coupling_eV": 2.54, "spin_orbit_coupling_included": true, "bare_ionisation_energy_eV": 5.21, "bare_electron_affinity_eV": 2.13}, "fit": "2 cells of KPrS₂(10-14) on 3 of BaTiO₃(11-20), with [1-210] along [1-10-1], in 68.0 Å² and 153 atoms; the film is strained by −3.1% and −4.9% in the plane and +2.1% along its normal", "values": {"valence_offset_eV": 1.92, "conduction_offset_eV": 1.33, "work_of_separation_J_per_m2": 0.76, "shortest_distance_across_A": 2.39, "interface_dipole_eV": 0.11, "alignment": "staggered (type II), with the lower conduction edge in BaTiO₃ and the higher valence edge in KPrS₂"}, "standard_errors": {}, "definitions": {"valence_offset_eV": "The film's valence edge less the substrate's.", "conduction_offset_eV": "The film's conduction edge less the substrate's.", "work_of_separation_J_per_m2": "The energy to part the interface into two relaxed slabs, with the film still strained.", "shortest_distance_across_A": "The shortest distance between an atom of the substrate and one of the film.", "interface_dipole_eV": "How far joining raises the film's levels against the substrate's, from where a common vacuum level puts them."}, "search": ["the learned potential PET-MAD, with D3's dispersion, relaxed 32 placings, and has a work of separation of 0.85 J/m² for this one", "BaTiO₃ ends, before relaxing and in one cell of its face, in O, BaTiO at 1.4 Å, O₂ at 2.8 Å (the cut goes through a plane of O₂, and leaves it partly filled, with O)", "KPrS₂ ends, before relaxing and in one cell of its face, in KPrS, S at 0.3 Å", "the potential has no spin, and was given La in place of Pr"], "other_endings": [], "bonding": "shortest distance across 2.39 Å (Pr–O, the film's atom first); contacts within 1.17 times their covalent radii and 0.7 Å of both atoms' shortest: Pr–O 2.9 per nm² at 2.39–2.51 Å, K–O 1.5 per nm² at 2.55 Å, S–Ba 4.4 per nm² at 3.21–3.40 Å", "structure": {"cell_A": [[4.002, 0.0, 0.0], [0.046, 16.993, 0.0], [0.0, 0.0, 51.2]], "symbols": "O Ba Ti O O O Ba Ti O O O Ba Ti O O O Ba Ti O O O Ba Ti O O O Ba Ti O O O Ba Ti O O O Ba Ti O O O Ba Ti O O O Ba Ti O O O Ba Ti O O O Ba Ti O O O Ba Ti O O O Ba Ti O O O Ba Ti O O O Ba Ti O O O Ba Ti O O O Ba Ti O O O Ba Ti O O O Ba Ti O O O Ba Ti O O S K Pr S S K Pr S S K Pr S S K Pr S S K Pr S S K Pr S S K Pr S S K Pr S S K Pr S S K Pr S S K Pr S S K Pr S", "substrate_atoms": 105, "positions_from_the_learned_potential_A": [[1.98, 4.23, 6.84], [4.0, 5.64, 7.87], [2.0, 3.03, 8.09], [3.96, 2.67, 8.01], [1.97, 4.16, 9.5], [1.96, 1.24, 9.35], [4.01, 2.82, 10.87], [2.06, 0.08, 10.81], [3.94, 5.61, 10.81], [1.96, 1.34, 12.23], [1.97, 4.17, 12.27], [4.01, 5.66, 13.66], [2.05, 2.89, 13.66], [3.94, 2.77, 13.66], [1.97, 4.17, 15.06], [1.96, 1.34, 15.09], [4.01, 2.83, 16.49], [2.04, 0.05, 16.49], [3.95, 5.6, 16.49], [1.96, 1.34, 17.89], [1.97, 4.17, 17.92], [4.01, 5.66, 19.32], [2.05, 2.89, 19.32], [3.94, 2.77, 19.32], [1.97, 4.16, 20.71], [1.96, 1.34, 20.79], [0.01, 2.81, 22.04], [2.07, 0.01, 22.14], [3.92, 5.6, 22.23], [1.92, 1.16, 23.66], [1.95, 4.15, 23.53], [4.01, 5.41, 25.28], [2.06, 2.8, 24.7], [3.92, 2.61, 24.77], [1.92, 3.63, 26.28], [1.99, 9.9, 6.84], [4.01, 11.31, 7.87], [2.02, 8.7, 8.09], [3.98, 8.33, 8.01], [1.99, 9.82, 9.5], [1.97, 6.91, 9.35], [4.02, 8.49, 10.87], [2.07, 5.74, 10.81], [3.96, 11.28, 10.81], [1.98, 7.0, 12.23], [1.98, 9.83, 12.27], [4.03, 11.33, 13.66], [2.06, 8.55, 13.66], [3.96, 8.44, 13.66], [1.98, 9.83, 15.06], [1.98, 7.0, 15.09], [4.02, 8.49, 16.49], [2.05, 5.72, 16.49], [3.96, 11.27, 16.49], [1.98, 7.0, 17.89], [1.98, 9.83, 17.92], [4.03, 11.33, 19.32], [2.06, 8.55, 19.32], [3.96, 8.44, 19.32], [1.98, 9.82, 20.73], [1.98, 7.01, 20.85], [0.03, 8.46, 22.16], [2.08, 5.75, 22.24], [3.96, 11.23, 22.18], [1.95, 6.87, 23.76], [2.0, 9.76, 23.56], [4.02, 11.34, 25.06], [2.08, 8.64, 24.97], [3.92, 8.26, 25.1], [1.97, 9.91, 26.26], [2.01, 15.56, 6.84], [4.03, 16.97, 7.87], [2.04, 14.36, 8.09], [3.99, 14.0, 8.01], [2.0, 15.49, 9.5], [1.99, 12.57, 9.35], [4.04, 14.15, 10.87], [2.09, 11.41, 10.81], [3.97, 16.94, 10.81], [1.99, 12.67, 12.23], [2.0, 15.5, 12.27], [4.04, 16.99, 13.66], [2.08, 14.22, 13.66], [3.97, 14.1, 13.66], [2.0, 15.5, 15.06], [1.99, 12.67, 15.09], [4.04, 14.16, 16.49], [2.07, 11.38, 16.49], [3.98, 16.93, 16.49], [1.99, 12.67, 17.89], [2.0, 15.5, 17.92], [4.04, 16.99, 19.32], [2.08, 14.22, 19.32], [3.97, 14.1, 19.32], [2.0, 15.49, 20.7], [2.0, 12.65, 20.79], [4.04, 14.13, 22.1], [2.09, 11.37, 22.15], [3.95, 16.92, 22.14], [1.98, 12.54, 23.62], [2.0, 15.44, 23.43], [4.03, 16.92, 25.28], [2.06, 14.32, 24.84], [3.98, 14.04, 24.84], [2.01, 15.51, 26.12], [1.98, 16.15, 44.36], [3.95, 5.35, 44.3], [3.94, 1.02, 44.06], [1.94, 3.04, 43.99], [3.94, 1.15, 41.23], [1.97, 15.87, 41.1], [1.94, 3.16, 41.1], [3.94, 5.13, 40.89], [1.95, 3.18, 38.17], [3.94, 0.93, 37.96], [3.95, 5.18, 37.96], [1.97, 15.68, 37.77], [3.95, 5.14, 35.07], [1.94, 2.89, 34.87], [1.98, 15.64, 34.87], [3.93, 0.64, 34.67], [1.98, 15.66, 31.93], [3.95, 4.89, 31.79], [3.94, 0.67, 31.61], [1.94, 2.62, 31.53], [3.94, 0.74, 28.64], [1.98, 15.22, 28.64], [1.93, 2.86, 28.5], [3.94, 4.78, 28.61], [1.96, 7.65, 44.36], [3.97, 13.85, 44.3], [3.96, 9.51, 44.06], [1.96, 11.54, 43.99], [3.96, 9.64, 41.23], [1.95, 7.37, 41.1], [1.96, 11.66, 41.1], [3.97, 13.63, 40.89], [1.97, 11.68, 38.17], [3.96, 9.43, 37.96], [3.97, 13.68, 37.96], [1.95, 7.18, 37.77], [3.97, 13.64, 35.07], [1.96, 11.39, 34.87], [1.95, 7.14, 34.87], [3.95, 9.13, 34.67], [1.96, 7.17, 32.05], [3.97, 13.39, 31.58], [3.96, 9.19, 31.79], [1.96, 11.15, 31.52], [3.96, 9.04, 29.02], [1.95, 6.9, 28.96], [1.96, 10.92, 28.52], [3.97, 12.81, 28.02]], "relaxed_positions_A": [[1.98, 4.23, 6.84], [4.0, 5.64, 7.87], [2.0, 3.03, 8.09], [3.96, 2.67, 8.01], [1.97, 4.16, 9.5], [1.96, 1.24, 9.35], [4.01, 2.82, 10.87], [2.06, 0.08, 10.81], [3.94, 5.61, 10.81], [1.96, 1.34, 12.23], [1.97, 4.17, 12.27], [4.01, 5.66, 13.66], [2.05, 2.89, 13.66], [3.94, 2.77, 13.66], [1.97, 4.17, 15.06], [1.96, 1.34, 15.09], [4.01, 2.83, 16.49], [2.04, 0.05, 16.49], [3.95, 5.6, 16.49], [1.96, 1.34, 17.89], [1.97, 4.17, 17.92], [4.01, 5.66, 19.32], [2.05, 2.89, 19.32], [3.94, 2.77, 19.32], [1.97, 4.15, 20.7], [1.96, 1.34, 20.77], [0.01, 2.81, 22.05], [2.07, 0.02, 22.15], [3.93, 5.6, 22.2], [1.93, 1.16, 23.65], [1.95, 4.17, 23.52], [4.01, 5.41, 25.31], [2.05, 2.82, 24.7], [3.93, 2.63, 24.75], [1.92, 3.65, 26.27], [1.99, 9.9, 6.84], [4.01, 11.31, 7.87], [2.02, 8.7, 8.09], [3.98, 8.33, 8.01], [1.99, 9.82, 9.5], [1.97, 6.91, 9.35], [4.02, 8.49, 10.87], [2.07, 5.74, 10.81], [3.96, 11.28, 10.81], [1.98, 7.0, 12.23], [1.98, 9.83, 12.27], [4.03, 11.33, 13.66], [2.06, 8.55, 13.66], [3.96, 8.44, 13.66], [1.98, 9.83, 15.06], [1.98, 7.0, 15.09], [4.02, 8.49, 16.49], [2.05, 5.72, 16.49], [3.96, 11.27, 16.49], [1.98, 7.0, 17.89], [1.98, 9.83, 17.92], [4.03, 11.33, 19.32], [2.06, 8.55, 19.32], [3.96, 8.44, 19.32], [1.98, 9.82, 20.71], [1.97, 7.02, 20.83], [0.02, 8.45, 22.17], [2.08, 5.75, 22.24], [3.96, 11.24, 22.15], [1.96, 6.88, 23.74], [2.0, 9.78, 23.54], [4.02, 11.35, 25.07], [2.06, 8.67, 24.96], [3.94, 8.3, 25.06], [1.98, 9.94, 26.24], [2.01, 15.56, 6.84], [4.03, 16.97, 7.87], [2.04, 14.36, 8.09], [3.99, 14.0, 8.01], [2.0, 15.49, 9.5], [1.99, 12.57, 9.35], [4.04, 14.15, 10.87], [2.09, 11.41, 10.81], [3.97, 16.94, 10.81], [1.99, 12.67, 12.23], [2.0, 15.5, 12.27], [4.04, 16.99, 13.66], [2.08, 14.22, 13.66], [3.97, 14.1, 13.66], [2.0, 15.5, 15.06], [1.99, 12.67, 15.09], [4.04, 14.16, 16.49], [2.07, 11.38, 16.49], [3.98, 16.93, 16.49], [1.99, 12.67, 17.89], [2.0, 15.5, 17.92], [4.04, 16.99, 19.32], [2.08, 14.22, 19.32], [3.97, 14.1, 19.32], [2.0, 15.49, 20.68], [2.0, 12.66, 20.77], [4.04, 14.13, 22.11], [2.09, 11.38, 22.15], [3.96, 16.93, 22.12], [1.99, 12.54, 23.61], [2.0, 15.45, 23.41], [4.03, 16.93, 25.28], [2.05, 14.33, 24.83], [3.98, 14.06, 24.8], [2.01, 15.53, 26.1], [1.98, 16.29, 44.28], [3.95, 5.49, 44.22], [3.94, 1.15, 43.98], [1.94, 3.18, 43.91], [3.95, 1.28, 41.15], [1.98, 16.01, 41.02], [1.95, 3.3, 41.02], [3.95, 5.27, 40.81], [1.95, 3.32, 38.08], [3.94, 1.07, 37.88], [3.95, 5.32, 37.88], [1.98, 15.81, 37.68], [3.96, 5.28, 34.99], [1.95, 3.03, 34.79], [1.98, 15.77, 34.79], [3.94, 0.78, 34.59], [1.98, 15.75, 31.86], [3.95, 4.96, 31.78], [3.94, 0.74, 31.61], [1.94, 2.69, 31.46], [3.94, 0.8, 28.57], [1.98, 15.23, 28.63], [1.94, 2.89, 28.53], [3.94, 4.82, 28.57], [1.96, 7.79, 44.28], [3.97, 13.99, 44.22], [3.97, 9.65, 43.98], [1.96, 11.68, 43.91], [3.97, 9.78, 41.15], [1.96, 7.51, 41.02], [1.97, 11.8, 41.02], [3.97, 13.76, 40.81], [1.97, 11.82, 38.08], [3.96, 9.57, 37.88], [3.98, 13.82, 37.88], [1.95, 7.32, 37.68], [3.98, 13.78, 34.99], [1.97, 11.53, 34.79], [1.96, 7.28, 34.79], [3.96, 9.27, 34.59], [1.96, 7.26, 31.97], [3.97, 13.45, 31.67], [3.96, 9.25, 31.74], [1.96, 11.21, 31.44], [3.96, 9.05, 28.94], [1.95, 6.92, 28.95], [1.97, 10.94, 28.53], [3.97, 12.82, 27.92]], "largest_force_eV_per_A": 0.018}, "notes_on_the_results": {"warnings": ["BaTiO₃'s bare levels, and so the dipole, are those of its partly filled plane, and may be far from a real surface's. So may the line-up, where the crystals hardly bond.", "In the slab of KPrS₂, the elements' potentials have shifted from the bulk's by amounts that differ by 0.32 eV, and their mean places its edges."]}, "run_times": ["structure search with the learned potential PET-MAD and D3 (153 atoms): 342 s on 16 vCPUs (AMD EPYC).", "r²SCAN+rVV10 potentials and edges of a bulk crystal in our DFT code, 2 runs (4 to 5 atoms): 5 to 8 s each on 16 vCPUs (AMD EPYC, Intel Xeon).", "HSE06 band edges of a bulk crystal in our DFT code (5 atoms): 6 s on 16 vCPUs (AMD EPYC).", "HSE06 band edges of a bulk crystal in our DFT code (4 atoms): 12 s on 16 vCPUs (AMD EPYC).", "r²SCAN+rVV10 relaxation of a slab in our DFT code, 3 runs (48 to 153 atoms): 116 to 914 s each on 16 vCPUs (Intel Xeon).", "r²SCAN+rVV10 single point of a slab in our DFT code, 3 runs (48 to 153 atoms): 25 to 261 s each on 16 vCPUs (AMD EPYC, Intel Xeon)."]}